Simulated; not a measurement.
{"reaction": "CH3C(O)OH + SiCl(OSiH3)3 → HCl + Si(OSiH3)3(OC(O)(CH3))", "site": "SiCl(OSiH3)3 stands for a chloride. The surface is silica.", "what": "Exchange. It breaks H–O and Si–Cl, and makes H–Cl and Si–O.", "about": "In area-selective deposition, unwanted growth often starts at a few sites or flaws of the surface that should stay bare. This is one first reaction at such a site, of a precursor, a fragment of one, an inhibitor, a co-reactant or a by-product. The second reactant is a small molecule that stands for one site of a surface, and its other groups only cap the bonds that would go on into the solid. It's free in the gas, so it lacks the solid's stiffness, crowding and neighbouring sites, and a cap that bends round and binds can set a value or a trend. Each molecule is taken as a monomer, though some dimerise, as many of Al's do. The entropies and rates are those of two free molecules, so they don't give a chance of sticking to a surface. The reaction was listed by rule, so the same pair may react faster in another way, and its molecules may never have been made. A complex may be held by a cap, and needn't be the lowest. Formulas show which atoms were joined at the start, and no multiple bonds.", "method": {"program": "PySCF 2.15.1, in Gaussian basis sets with density fitting. Elements beyond Kr have scalar-relativistic core potentials, and lighter ones no relativity.", "search": "The learned potential OrbMol-v2 searched each molecule's shapes, conformers and spins. It sought the path from random guesses with the bonds half made, and by drawing the free molecules together, and followed each saddle down on both sides. Isomers of one complex are taken to interconvert freely.", "structures": "The lowest few forms of each molecule and the lowest path's saddles were relaxed in ωB97X-D3(BJ), in def2-TZVP with def2-SVP on C and H. So were that path's intermediates, and the reactants' complex and the deepest one where the potential binds them by over 34 kJ/mol, in one whole spin. That functional also gave the harmonic vibrations (by finite differences), the dipoles, the Mayer bond orders and the Hirshfeld charges, whose free atoms are spherical, spin-restricted Hartree–Fock ones.", "energies": "Single points on those structures in def2-TZVPD, with no counterpoise correction. ωB97M-V is the main method, and each molecule has the spin that is lowest in it. Open shells are unrestricted, and so is a singlet saddle, pair's complex or molecule with a partly filled d shell, where ωB97X-D3(BJ) finds that lower. Those states were tested for stability only in that functional, from which the others start. The d⁰ molecules of Cr, Ru and Os were tested too, unless a doubt says otherwise, but are taken as open shells only where all four functionals prefer that by 8 kJ/mol or more, since exact exchange favours it. Other singlet molecules are restricted and untested. r²SCAN has no exact exchange, and usually puts barriers too low. Spin–orbit coupling is left out, but for the levels of free O, OH and halogen atoms, which are from separate first-order PBE0 runs in our DFT code.", "thermal_terms": "Ideal gases at 1 bar, of rigid rotors with unscaled harmonic vibrations, each in one conformer. The entropy of modes under about 100 cm⁻¹ is damped by Grimme's formula. All the methods share these terms.", "rates": "Transition-state theory from the free reactants over each saddle, with Eckart's tunnelling. That is in series with their meeting, as hard spheres 5 Å across, and with the products' parting, by detailed balance with such a meeting (or for a single product, with its falling apart at kT/h). They're forward rates, in the limit of high pressure, with any complex in a steady state. An error of 10 kJ/mol changes one eightfold at 300 °C. The shared entropies' error can be tenfold too, and isn't in the spread."}, "known_errors": ["Against measurements on small molecules, ωB97M-V missed three of our five marks. Its reaction enthalpies are off by 7 kJ/mol on average (8%) in 27 cases with no transition metal, which passed, and by 20 (24%) in 14 with one, which missed. Its 16 rates of abstraction are off threefold on average, which passed. Its 12 other rates are off twentyfold, and their changes between like cases by 106%, which missed. The worst are its only two of transition metals: Ti(NMe2)4 with NH3 is ten million times too slow, for no known reason, and Fe(CO)4 with H2, which changes spin, 20,000 times too fast. Its 20 activation energies are off by 7 kJ/mol (42%), which missed. In that order CCSD(T), which lacks that Ti case, is off by 6%, 16%, elevenfold, eightfold and 21%. Four more cases have no calculated rate. Nearly all the rates are of silanes and germanes, and none is of Mo, W, Ru, Rh or Ir, nor of an exchange between centres, a silylation, an addition to an oxo or a transfer of O.", "In 47 random cases with a rate, most of them small, a separate search from other random starts gave one over ten times higher in 1 (2%), by 300,000 times, and over ten times lower in 2.", "DFT refines only the potential's lowest saddle for a stage, unless that fails. ", "No site's model was checked against a measurement on a surface. So a small difference between two sites may be chance."], "molecules": {"CH3C(O)OH": {"spin": "singlet", "reacting_bonds": ["H–O 0.97 Å, order 0.95"], "dipole_D": 1.77, "symmetry_number": 1}, "SiCl(OSiH3)3": {"spin": "singlet", "reacting_bonds": ["Si–Cl 2.06 Å, order 1.12"], "charges_e": ["Si +0.57"], "dipole_D": 0.12, "symmetry_number": 3}, "HCl": {"spin": "singlet", "reacting_bonds": ["H–Cl 1.28 Å, order 0.99"], "dipole_D": 1.26, "symmetry_number": 1}, "Si(OSiH3)3(OC(O)(CH3))": {"spin": "singlet", "reacting_bonds": ["Si–O 1.68 Å, order 1.03; summed over that group's 2 donor atoms, 1.11"], "charges_e": ["Si +0.62"], "dipole_D": 1.88, "symmetry_number": 1}}, "reaction_enthalpy_at_298_K_kJ_mol": {"ωB97M-V": -17.2, "PW6B95-D3(BJ)": -16.5, "PBE0-D3(BJ)": -7.9, "r²SCAN-D4": -13.7, "range": "9.3 kJ/mol, 67% of their mean size", "signs": "agree"}, "of_which_zero_point_kJ_mol": -8.7, "reaction_entropy_at_298_K_J_mol_K": -47.1, "ωB97M-V_reaction_free_energy_at_1_bar_kJ_mol": {"100 °C": -0.1, "200 °C": 3.6, "300 °C": 7.1, "400 °C": 10.4}, "paths": [{"whole_spin": "singlet", "tries": 224, "path": "The lowest found. A lower one may exist.", "stages": [{"saddle_between": "the reactants' complex and the products' complex, by descents on the potential, whose saddle is like this one", "imaginary_mode_cm-1": "89i", "enthalpy_over_the_free_reactants_at_298_K_kJ_mol": {"ωB97M-V": 60.5, "PW6B95-D3(BJ)": 59.9, "PBE0-D3(BJ)": 59.6, "r²SCAN-D4": 55.7, "range": "4.8 kJ/mol, 8% of their mean size", "signs": "agree"}, "of_which_zero_point_kJ_mol": 6.1, "entropy_at_298_K_J_mol_K": -214.1, "parting": ["H–O 1.01 Å, order 0.83", "Si–Cl 2.36 Å, order 0.67"], "forming": ["H–Cl 1.96 Å, order 0.20", "Si–O 1.87 Å, order 0.65"], "charge_on_the_first_reactants_atoms_e": 0.29, "structure_Å": "C 0.00 0.00 0.00; H 0.64 0.34 0.83; H -0.19 -1.07 0.13; H 0.51 0.21 -0.95; C -1.29 0.75 0.09; O -2.15 0.39 0.91; O -1.41 1.78 -0.69; H -2.18 2.34 -0.34; Si -5.38 -1.69 -0.06; H -5.01 -3.13 -0.16; H -5.69 -1.19 -1.42; H -6.58 -1.56 0.81; O -4.07 -0.92 0.58; Si -3.99 0.63 1.16; Cl -3.35 2.90 1.13; O -4.08 0.54 2.77; Si -3.76 1.48 4.08; H -4.63 2.68 4.09; H -2.33 1.88 4.10; H -4.05 0.65 5.28; O -5.37 1.13 0.42; Si -6.37 2.44 0.38; H -5.92 3.41 -0.65; H -6.45 3.10 1.70; H -7.71 1.92 0.00"}], "lowest_complexes_found": [{"what": "the reactants' complex", "enthalpy_over_the_free_reactants_at_298_K_kJ_mol": {"ωB97M-V": -37.6, "PW6B95-D3(BJ)": -36.2, "PBE0-D3(BJ)": -34.8, "r²SCAN-D4": -35.9, "range": "2.8 kJ/mol, 8% of their mean size", "signs": "agree"}, "entropy_at_298_K_J_mol_K": -188.9, "parting": ["H–O 0.98 Å, order 0.94", "Si–Cl 2.04 Å, order 1.21"], "forming": ["H–Cl 4.57 Å, order 0.00", "Si–O 3.15 Å, order 0.04"], "charge_on_the_first_reactants_atoms_e": 0.06}]}], "rates": {"°C": [100, 200, 300, 400], "log10_rate_constant_cm3_per_molecule_and_s": {"ωB97M-V": [-26.0, -23.9, -22.5, -21.5], "PW6B95-D3(BJ)": [-25.9, -23.8, -22.4, -21.4], "PBE0-D3(BJ)": [-25.9, -23.8, -22.4, -21.4], "r²SCAN-D4": [-25.3, -23.4, -22.1, -21.1], "range": [0.7, 0.5, 0.4, 0.4]}, "ωB97M-V_log10_chance_per_collision": [-16.5, -14.5, -13.1, -12.1], "ωB97M-V_limited_at_300_°C_by": "a saddle", "ωB97M-V_tunnelling_factor_at_the_highest_saddle": [1.0, 1.0, 1.0, 1.0]}, "run_times": ["search over shapes, conformers and spins, with the learned potential OrbMol-v2, 4 runs (2 to 23 atoms): 10 to 189 s each on 4 vCPUs (AMD EPYC, Intel Xeon).", "ωB97X-D3(BJ) relaxations and vibrations, and single points in four functionals, in PySCF, 2 runs (2 to 8 atoms): 8 to 142 s each on 4 vCPUs (AMD EPYC).", "ωB97X-D3(BJ) relaxations and vibrations, and single points in four functionals, in PySCF, 2 runs (17 to 23 atoms): 846 to 3,399 s each on 16 vCPUs (AMD EPYC).", "search for a reaction's path, with the learned potential OrbMol-v2, 2 runs (25 atoms): 735 to 1,470 s each on 16 vCPUs (AMD EPYC, Intel Xeon).", "ωB97X-D3(BJ) saddle search and vibrations, and single points in four functionals, in PySCF (25 atoms): 1,844 s on 32 vCPUs (AMD EPYC).", "ωB97X-D3(BJ) relaxation of a complex, its vibrations, and single points in four functionals, in PySCF (25 atoms): 2,112 s on 32 vCPUs (AMD EPYC)."]}